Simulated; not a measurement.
{"property": "nucleation of a metal on a surface: a small cluster, flat against heaped", "metal": "Co", "atoms": 4, "substrate": "bare α-MoO₃(010)", "series": ["Co clusters on bare α-MoO₃(010), by the number of atoms", "Clusters of 4 atoms on bare α-MoO₃(010), by the metal", "Clusters of 4 Co atoms, by the substrate"], "slab": "The slab was cut from the bulk crystal, with one double layer of octahedra, of which the lower Mo and two in three of their O are held. Its cell has 72 atoms. The face's indices are those of the setting Pbnm. The slab is one sheet. A metal can give electrons to this oxide's low empty band. Its energies would then depend more on the cell, the k-mesh and any self-trapping, which weren't tested here.", "method": "Plane-wave PAW DFT, with a dipole correction, a 2×2 k-mesh shifted off Γ and 0.03 eV of Gaussian smearing, from which the energies are extrapolated to none. r²SCAN+rVV10 (cutoff 570 eV) chose the structures. PBEsol (510 eV) and rev-vdW-DF2 (510 eV) relaxed those again wherever they give a value, with no wider search. All are on r²SCAN+rVV10's lattice. HSE06+D3(BJ) (510 eV) gives single points on r²SCAN+rVV10's structures. In the DFT code each final energy had a search for lower electronic states with collinear spins, which doesn't try every magnetic order. There is no spin–orbit, zero-point or thermal term, and no vibrations were calculated. The free atom is in each method's lowest state, which needn't be the real atom's.", "search": "The learned potentials PET-MAD-S v1.6.0 and PET-OMat-S v1.0.0 (with D3) and a third one relaxed 562 random, grown and altered starts, some of them as deep as the lone adatom, and any that split or came within 4.3 Å of its periodic image was dropped. r²SCAN+rVV10 at 450 eV on a 1×1 k-mesh shifted off Γ began to relax 28 of their low structures, and went on with 9, of which 2 had the full settings. A potential also chose some of the relaxations' steps, but every structure here ends on DFT's own forces (at most 0.06 eV/Å, or 0.08 in the other relaxed methods). PBEsol's values for the heaped cluster of 3 are from another structure, which another search had chosen, and which is 0.25 eV lower in that method. rev-vdW-DF2's values for the heaped cluster of 3 are from another structure, which another search had chosen, and which is 0.29 eV lower in that method.", "definitions": "A cluster is heaped if an atom sits on top of others, or stands over 1.2 Å above one and clearly further from the slab, so an upright one counts. Any other is called flat, and can be tilted, puckered or even three-dimensional. Either may be a saddle. One under which a bond of the slab has parted counts apart, as reacted. Reactions, alloying and defects weren't searched for. But for their difference, the energies are of the lower of flat and heaped, and a positive binding is a gain.", "known_errors": "This method missed our own marks against measurements. In r²SCAN+rVV10, dimers' binding on metals had a median error of 47% (0.09 eV; always guessing the measured median gives 34%), too strong in 6 of 14, with the right sign in 10 of 11 changes over 0.1 eV. Lone atoms' binding, nearly all on metals, had a median error of 26% (0.53 eV; always guessing the measured median gives 15%), too strong in 21 of 26, with the right sign in 48 of 62 changes over 0.1 eV. Whether the flat cluster of six is the lower gave the observed wetting in 50 of 59 pairs, and wrongly said 'wets' in 9 and 'does not wet' in 0, while guessing that metals alone are wetted gets 50. No nitride, silica or passivated face was among these. A search of twice the effort from another seed, on 25 random pairs of this sort, ended over 0.1 eV lower for 8 of 129 structures and as much higher for 1 (by at most 1.2 eV, or 11% of that one's binding against free atoms). It found 6 forms that the first hadn't, and missed 3. With a denser mesh (and a metal one layer thicker) or a wider sheet, the binding per atom of 12 clusters of four against free atoms moved by at most 0.09 eV (2%). Heaped less flat moved by at most 0.11 eV (10% of its mean size), but for one case whose new search missed the lowest heap, by 2.0 eV.", "doubts": ["Some of these results are doubtful; see the notes after them."], "note": "Its flat form's atoms differ in height by 2.3 Å, so that form isn't a level layer.", "energies_eV": {"heaped less flat, for the whole cluster (positive if flat is lower)": {"r²SCAN+rVV10": 0.32, "PBEsol": 0.28, "rev-vdW-DF2": 0.35, "HSE06+D3(BJ)": -0.05}, "binding per atom, against lone adatoms": {"r²SCAN+rVV10": -0.55, "PBEsol": -0.47, "rev-vdW-DF2": -0.48, "HSE06+D3(BJ)": -0.62}, "binding of the last atom, against a lone adatom": {"r²SCAN+rVV10": -0.4, "PBEsol": -0.39, "rev-vdW-DF2": -0.47}, "energy per atom over the bulk metal": {"r²SCAN+rVV10": 0.96, "PBEsol": 1.16, "rev-vdW-DF2": 1.16}, "binding per atom, against free atoms": {"r²SCAN+rVV10": 3.93, "PBEsol": 4.66, "rev-vdW-DF2": 4.01, "HSE06+D3(BJ)": 2.91}, "binding against two clusters, of 2 and 2 atoms": {"r²SCAN+rVV10": -0.18, "PBEsol": -0.06, "rev-vdW-DF2": -0.06, "HSE06+D3(BJ)": -0.86}}, "agreement_on_the_sign": {"heaped less flat, for the whole cluster (positive if flat is lower)": "too close to tell, as a value is within 0.05 eV of zero", "binding per atom, against lone adatoms": "all 4 methods agree"}, "structures_in_r²SCAN+rVV10": {"surface_cell_ang": [[11.04, 0.0], [0.0, 11.71]], "flat": {"shape": "three-dimensional", "raised_atoms": 0, "distances_between_neighbours_ang": [2.35, 2.36, 2.66, 3.15], "each_atom's_nearest_in_the_slab_ang": ["O 1.81, O 1.88, O 1.89, O 1.91", "O 1.93, O 1.94, O 1.99", "O 1.82, O 1.82", "O 1.93, O 1.94, O 1.95"], "heights_over_the_clean_slab's_highest_atom_but_H_ang": [-2.07, -0.02, 0.24, 0.01], "largest_move_of_a_slab_atom_but_H_ang": 0.54, "bader_charge_e": 3.6, "atoms'_Hirshfeld_moments_muB": [1.0, 2.0, 1.6, 2.1], "moment_of_the_cell_muB": 6.0, "work_function_eV": 5.44, "binding_within_the_cluster_lifted_off_and_frozen_eV": 5.02, "binding_of_that_frozen_cluster_to_the_slab_eV": 10.7, "distance_to_its_periodic_image_ang": 6.3, "atoms_from_its_middle_ang": ["Co -2.79 0.56 -1.61", "Co -0.41 0.44 0.44", "Co 0.95 -1.47 0.70", "Co 2.25 0.48 0.47"], "nearest_slab_atoms_ang": ["O -4.57 0.58 -1.27", "O 2.77 -1.39 0.71", "O -0.87 -1.43 0.73", "O -0.91 0.55 -1.49", "O -2.80 -1.33 -1.58", "O -2.74 2.47 -1.62", "O -0.67 2.34 0.48", "O 2.57 2.38 0.49", "O 2.72 0.57 -1.41", "O -2.76 0.51 -3.88", "Mo 2.70 -1.34 -1.21", "Mo -0.80 -1.47 -1.19", "O 0.93 -1.38 -1.93", "Mo -4.68 2.60 -1.05", "Mo 2.76 2.71 -1.23", "Mo -0.84 2.73 -1.23", "Mo -4.70 -1.58 -1.05", "Mo -2.76 2.24 -4.10", "O 2.73 -3.26 -1.30", "O -4.59 2.46 -3.53", "O -0.93 2.50 -3.46", "O -0.90 -3.29 -1.30", "O -4.59 -1.42 -3.53", "O -0.94 -1.43 -3.48", "Mo -2.76 -1.66 -4.10", "O 0.93 2.56 -1.81"]}, "heaped": {"shape": "three-dimensional", "raised_atoms": 3, "distances_between_neighbours_ang": [2.36, 2.4, 2.58, 2.62, 2.73, 3.15], "each_atom's_nearest_in_the_slab_ang": ["O 1.87, O 1.87, O 1.90, O 1.91, O 2.14", "O 1.84, O 1.84", "O 1.93, O 1.94, O 2.00", "O 1.94, O 1.97, O 2.05"], "heights_over_the_clean_slab's_highest_atom_but_H_ang": [-2.21, 0.19, -0.02, 0.02], "largest_move_of_a_slab_atom_but_H_ang": 0.55, "bader_charge_e": 3.48, "atoms'_Hirshfeld_moments_muB": [0.7, 1.8, 2.0, 2.1], "moment_of_the_cell_muB": 4.0, "highest_filled_and_lowest_empty_level_on_the_mesh_from_the_vacuum_eV": [-5.42, -5.28], "binding_within_the_cluster_lifted_off_and_frozen_eV": 6.26, "binding_of_that_frozen_cluster_to_the_slab_eV": 9.14, "distance_to_its_periodic_image_ang": 8.3, "atoms_from_its_middle_ang": ["Co 0.03 -0.56 -1.71", "Co 0.05 1.48 0.69", "Co -1.40 -0.42 0.48", "Co 1.32 -0.51 0.53"], "nearest_slab_atoms_ang": ["O 1.89 1.37 0.69", "O -1.79 1.46 0.77", "O -1.82 -0.55 -1.46", "O 1.87 -0.54 -1.44", "O 0.03 -2.46 -1.68", "O 0.04 1.35 -1.83", "O 1.85 -2.37 0.65", "O -1.73 -2.33 0.52", "O 0.04 -0.61 -3.84", "Mo -1.84 1.47 -1.15", "Mo 1.93 1.57 -1.22", "Mo 1.94 -2.60 -1.08", "Mo -1.87 -2.73 -1.18", "Mo 0.04 1.13 -4.06", "O -1.81 1.37 -3.45", "O 1.90 1.38 -3.43", "O -1.80 -2.57 -3.40", "O 1.88 -2.56 -3.44", "Mo 0.04 -2.78 -4.06", "O -1.81 3.30 -1.27", "O 1.90 3.32 -1.30"]}}, "states_in_HSE06+D3(BJ)": {"flat": {"moment_of_the_cell_muB": 6.0, "highest_filled_and_lowest_empty_level_on_the_mesh_from_the_vacuum_eV": [-5.41, -5.33]}, "heaped": {"moment_of_the_cell_muB": 4.0, "highest_filled_and_lowest_empty_level_on_the_mesh_from_the_vacuum_eV": [-5.41, -5.16]}, "clean slab": {"band_edges_from_the_vacuum_on_a_2x2_mesh_through_Gamma_eV": [-9.62, -6.35]}, "D3's_part_of_heaped_less_flat_which_can_jump_with_coordination_eV": -0.04}, "lone_adatom": {"binding_against_the_free_atom_eV": {"r²SCAN+rVV10": 4.48, "PBEsol": 5.14, "rev-vdW-DF2": 4.49, "HSE06+D3(BJ)": 3.53}, "in_r²SCAN+rVV10": {"each_atom's_nearest_in_the_slab_ang": ["O 1.81, O 1.82, O 1.90, O 1.90"], "heights_over_the_clean_slab's_highest_atom_but_H_ang": [-1.88], "largest_move_of_a_slab_atom_but_H_ang": 0.47, "bader_charge_e": 1.2, "atoms'_Hirshfeld_moments_muB": [1.0], "moment_of_the_cell_muB": 1.0, "highest_filled_and_lowest_empty_level_on_the_mesh_from_the_vacuum_eV": [-7.03, -6.33]}}, "free_atom's_unpaired_electrons": {"r²SCAN+rVV10": 3.0, "PBEsol": 3.0, "rev-vdW-DF2": 3.0, "HSE06+D3(BJ)": 3.0}, "bulk_metal_cohesive_energy_eV": {"r²SCAN+rVV10": 4.89, "PBEsol": 5.82, "rev-vdW-DF2": 5.17}, "fcc_Co_over_the_hcp_that_is_the_reference_eV": {"r²SCAN+rVV10": -0.04, "PBEsol": 0.02, "rev-vdW-DF2": 0.02}, "clean_slab_in_r²SCAN+rVV10": {"band_edges_from_the_vacuum_on_a_2x2_mesh_through_Gamma_eV": [-8.91, -6.58]}, "other_runs": "Those of the lone adatom, the clean slab and the other references are in this pair's record of two atoms, and each smaller cluster's in its own.", "notes_on_the_results": {"doubts": ["The lone adatom lies 1.9 Å below the slab's highest atom but H, and so in the surface or a hollow of it.", "Under the heaped cluster of 3, a slab atom over 4.5 Å away moved by 0.5 Å, so its energy may include a change of the surface itself.", "An atom of the heaped cluster of 3 lies 2.2 Å below the slab's highest atom but H, and so in the surface or a hollow of it.", "Under the flat cluster, a slab atom over 4.5 Å away moved by 0.4 Å, so its energy may include a change of the surface itself.", "An atom of the flat cluster lies 2.1 Å below the slab's highest atom but H, and so in the surface or a hollow of it.", "Under the heaped cluster, a slab atom over 4.5 Å away moved by 0.4 Å, so its energy may include a change of the surface itself.", "An atom of the heaped cluster lies 2.2 Å below the slab's highest atom but H, and so in the surface or a hollow of it.", "In r²SCAN+rVV10 the lone adatom has sunk into the surface, while 3 of the 4 atoms of the cluster that the energies use lie over 1.5 Å higher. So its bindings against lone adatoms include the cost of bringing those up, and don't say how atoms bind when they meet on top of the surface.", "The program questioned the state or energy of the lone adatom in HSE06+D3(BJ) (dispersion_reference_change), the flat cluster in HSE06+D3(BJ) (changed_filling, dispersion_reference_change, gap_may_close), the heaped cluster in HSE06+D3(BJ) (dispersion_reference_change, gap_may_close) and the clean slab in HSE06+D3(BJ) (dispersion_reference_change)."]}, "run_times": ["relaxations with a learned potential, and not DFT, 5 runs (76 atoms): 2 to 32 s each on one shared H100.", "search for a cluster's structures on the learned potential PET-MAD-S v1.6.0 (76 atoms): 1,359 s on 8 vCPUs (AMD EPYC).", "search for a cluster's structures on the learned potential PET-OMat-S v1.0.0 (76 atoms): 790 s on 8 vCPUs (AMD EPYC).", "r²SCAN+rVV10 points of a first look at a cluster, in the DFT code, 13 runs (76 atoms): 103 to 326 s each on 8 vCPUs (AMD EPYC, AMD EPYC 9755, Intel Xeon).", "r²SCAN+rVV10 points of a first look at a cluster (first steps chosen on PET-MAD-S v1.6.0, corrected to them), in the DFT code, 6 runs (76 atoms): 145 to 647 s each on 8 vCPUs (AMD EPYC, Intel Xeon).", "r²SCAN+rVV10 points of a first look at a cluster (first steps chosen on PET-OMat-S v1.0.0, corrected to them), in the DFT code, 9 runs (76 atoms): 185 to 391 s each on 8 vCPUs (AMD EPYC, AMD EPYC 9755, Intel Xeon).", "r²SCAN+rVV10 points that relax a cluster (first steps chosen on PET-OMat-S v1.0.0, corrected to them), in the DFT code, 5 runs (76 atoms): 1,215 to 1,700 s each on 8 vCPUs (AMD EPYC, AMD EPYC 9755, Intel Xeon).", "r²SCAN+rVV10 points that relax a cluster (first steps chosen on PET-MAD-S v1.6.0, corrected to them), in the DFT code, 4 runs (76 atoms): 527 to 2,352 s each on 8 vCPUs (AMD EPYC, Intel Xeon).", "r²SCAN+rVV10 points that relax a cluster, with the search for lower states (first steps chosen on PET-MAD-S v1.6.0, corrected to them), in the DFT code, 2 runs (76 atoms): 2,040 to 2,806 s each on 16 vCPUs (AMD EPYC).", "search for a cluster's structures at the lone adatom's depth, on the learned potential PET-MAD-S v1.6.0 (76 atoms): 141 s on 16 vCPUs (AMD EPYC).", "search for a cluster's structures at the lone adatom's depth, on the learned potential PET-OMat-S v1.0.0 (76 atoms): 172 s on 16 vCPUs (AMD EPYC).", "PBEsol points that relax a cluster, with the search for lower states (first steps chosen on PET-MAD-S v1.6.0, corrected to them), in the DFT code, 2 runs (76 atoms): 669 to 1,287 s each on 16 vCPUs (AMD EPYC, Intel Xeon).", "PBEsol points that relax a cluster, with the search for lower states, in the DFT code (76 atoms): 780 s on 16 vCPUs (Intel Xeon).", "rev-vdW-DF2 points that relax a cluster, with the search for lower states (first steps chosen on PET-MAD-S v1.6.0, corrected to them), in the DFT code, 2 runs (76 atoms): 923 to 3,120 s each on 16 vCPUs (AMD EPYC, Intel Xeon).", "rev-vdW-DF2 points that relax a cluster, with the search for lower states, in the DFT code (76 atoms): 666 s on 16 vCPUs (AMD EPYC).", "HSE06+D3(BJ) single point of a cluster on its slab, with the search for lower states, in the DFT code, 2 runs (76 atoms): 4,245 to 6,114 s each on 32 vCPUs (AMD EPYC).", "r²SCAN+rVV10 single points of a cluster lifted off its slab, with the search for lower states, in the DFT code, 2 runs (4 atoms): 869 to 4,341 s each on 8 vCPUs (Intel Xeon)."]}